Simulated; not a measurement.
{"material": "Pn-3m SiC₂N₄(100) on I4/mmm Ba₂ZrO₄(001)", "family": "junctions of semiconductors and insulators", "design": {"substrate": "Ba2ZrO4", "film": "SiC2N4", "fit": 1}, "method": "One abrupt interface between two stoichiometric slabs in vacuum, at 0 K, with the film strained to the substrate. Indices are on the axes of each space group's standard setting. Each crystal was relaxed beforehand in r²SCAN+rVV10 in VASP. The learned potential PET-MAD ranked its faces and endings, and with D3 chose the arrangement, and but for magnetic metals and some other magnets set the film's thinning and inner displacements and each slab's far face, which DFT holds as they are. r²SCAN+rVV10 in our DFT code (PAW, 480 eV, dipole correction) relaxed up to 6 Å on each side of the interface, and the same atoms of each slab alone, for up to three pairs of endings. The values are those of the pair with the highest work of separation less the cost of its two cuts, which is the potential's less what the bare slabs gain in DFT. That pair's bare film is then compared, by its shape, with a table, made once beforehand, of the substrates that this library's calculations relaxed for the same cut of its face. Here the most like of them lies clearly above the lowest in a cell that tiles this one, of those with no more paired anions. So the film is also started from that lowest slab, strained to fit, and relaxed and run in the same way as the search's. It ends 0.44 J/m² lower, so the work of separation, the film's bare levels and the dipole are that film's. The field that carries the film's band edges to the interface in the joined cell is still fitted with the search's own film. Band edges are those of the unstrained bulk crystals in HSE06, plus any spin–orbit shift, lined up by the atoms' potentials in each slab's middle, and followed to the interface along any field there. The spin–orbit shifts of Ba₂ZrO₄ are from r²SCAN in VASP.", "check_against_measurements": {"summary": "The valence offsets were compared with published measurements on 103 pairs, whatever face was measured, and the conduction offsets on 40, many of them derived from measured gaps. They were 0.91 and 0.93 eV off (root mean square). Half of the valence offsets were within 0.38 eV, but 19 missed by over 1 eV, and the worst by 3.9 eV. Sorted afterwards, those with a face that is said to be made neutral by a partly filled plane, or with a warning of a field, did no better than predicting no change, and those with a gap of over 6 eV were about 1.2 eV off. The work and the dipole are unchecked. About a fifth of the library was added after this comparison: most of its magnets, ordered alloys and semimetals, every crystal of over 24 atoms, and those with Pr, Nd or a noble gas.", "properties": {"valence offset": {"bar": "missed, with a mean error in a change of 0.92 eV, against a bar of 0.35 and 1.76 for predicting no change", "least_change_taken_as_resolved": "0.95 eV"}, "conduction offset": {"bar": "missed, with a mean error in a change of 0.70 eV, against a bar of 0.35 and 1.42 for predicting no change", "least_change_taken_as_resolved": "0.95 eV"}}}, "known_limit": "Our DFT code often warns that a k-mesh, which is shifted off Γ, lacks the crystal's symmetry. For 107 bulk crystals with that warning, the HSE06 gaps were within 0.1 eV of VASP's. Its effect on the slabs is untested.", "warnings": ["Nothing tests how far the two crystals would react in time, or whether this interface could be grown. Other faces, endings or oxygen contents can give very different values."], "caution": "Some of these results are doubtful; see the notes after them.", "substrate": {"formula": "Ba2ZrO4", "space_group": "I4/mmm", "lattice_lengths_A": [4.182, 4.182, 13.431], "face": "(001)", "cells_in_the_ending": 1, "outer_planes_before_relaxing": "BaO, ZrO₂ at 2.1 Å", "on_the_relaxed_bare_face": "each element's outermost atom lies at a depth of 0.0 Å for O, 0.1 Å for Ba and 2.1 Å for Zr", "hse06_gap_eV": 4.61, "r2scan_rvv10_gap_without_spin_orbit_coupling_eV": 3.61, "spin_orbit_coupling_included": true, "bare_ionisation_energy_eV": 4.77, "bare_electron_affinity_eV": 0.16}, "film": {"formula": "SiC2N4", "space_group": "Pn-3m", "lattice_lengths_A": [6.639, 6.639, 6.639], "face": "(100)", "cells_in_the_ending": 1, "outer_planes_before_relaxing": "N, C at 0.7 Å, N at 1.4 Å, Si at 2.4 Å (the cut goes through a plane of N₂, and leaves it partly filled, with N)", "on_the_relaxed_bare_face": "each element's outermost atom lies at a depth of 0.0 Å for N, 0.0 Å for C and 0.9 Å for Si", "note": "The lattice lengths are the unstrained crystal's, and the bare levels the strained film's.", "hse06_gap_eV": 5.56, "r2scan_rvv10_gap_without_spin_orbit_coupling_eV": 4.79, "spin_orbit_coupling_included": false, "bare_ionisation_energy_eV": 7.53, "bare_electron_affinity_eV": 1.97}, "fit": "2 cells of SiC₂N₄(100) on 5 of Ba₂ZrO₄(001), with [01-1] along [2-10], in 87.4 Å² and 189 atoms; the film is strained by −0.4% and −0.4% in the plane and −0.7% along its normal", "values": {"valence_offset_eV": -0.39, "conduction_offset_eV": 0.57, "work_of_separation_J_per_m2": 0.87, "shortest_distance_across_A": 1.58, "interface_dipole_eV": 2.37, "alignment": "straddling (type I), with the lower conduction edge in Ba₂ZrO₄ and the higher valence edge in Ba₂ZrO₄"}, "standard_errors": {}, "definitions": {"valence_offset_eV": "The film's valence edge less the substrate's.", "conduction_offset_eV": "The film's conduction edge less the substrate's.", "work_of_separation_J_per_m2": "The energy to part the interface into two relaxed slabs, with the film still strained.", "shortest_distance_across_A": "The shortest distance between an atom of the substrate and one of the film.", "interface_dipole_eV": "How far joining raises the film's levels against the substrate's, from where a common vacuum level puts them."}, "search": ["the learned potential PET-MAD, with D3's dispersion, relaxed 32 placings, and has a work of separation of 0.29 J/m² for this one, against its own bare slabs", "Ba₂ZrO₄ ends, before relaxing and in one cell of its face, in BaO, ZrO₂ at 2.1 Å", "SiC₂N₄ ends, before relaxing and in one cell of its face, in N, C at 0.7 Å, N at 1.4 Å, Si at 2.4 Å (the cut goes through a plane of N₂, and leaves it partly filled, with N)"], "other_endings": [], "bonding": "shortest distance across 1.58 Å (Si–O, the film's atom first); contacts within 1.17 times their covalent radii and 0.7 Å of both atoms' shortest: Si–O 1.1 per nm² at 1.58 Å, N–Ba 6.9 per nm² at 2.87–3.27 Å, C–Ba 1.1 per nm² at 3.03 Å", "structure": {"cell_A": [[4.182, 8.363, 0.0], [-8.363, 4.182, 0.0], [0.0, 0.0, 51.2]], "symbols": "O Ba Zr O O Ba O O Ba Zr O O Ba O O Ba Zr O O Ba O O Ba Zr O O Ba O O Ba Zr O O Ba O O Ba Zr O O Ba O O Ba Zr O O Ba O O Ba Zr O O Ba O O Ba Zr O O Ba O O Ba Zr O O Ba O O Ba Zr O O Ba O O Ba Zr O O Ba O O Ba Zr O O Ba O O Ba Zr O O Ba O O Ba Zr O O Ba O N C N Si N N C C N N Si N N C C N N Si N N C C N N Si N N C C N N Si N N C C N N Si N C N N C N Si N N C C N N Si N N C C N N Si N N C C N N Si N N C C N N Si N N C C N N Si N C N", "substrate_atoms": 105, "positions_from_the_learned_potential_A": [[-4.19, 4.19, 6.73], [-2.09, 6.28, 6.85], [-4.18, 4.18, 8.8], [-2.1, 4.18, 8.8], [-4.19, 6.27, 8.8], [-2.09, 6.27, 10.8], [-4.19, 4.19, 10.95], [-2.09, 6.27, 13.41], [-4.18, 4.18, 13.54], [-2.09, 6.27, 15.53], [-4.18, 6.27, 15.53], [-2.09, 4.18, 15.53], [-4.18, 4.18, 17.51], [-2.09, 6.27, 17.65], [-4.07, 4.14, 20.07], [-2.07, 6.26, 20.28], [-4.17, 4.16, 22.28], [-2.07, 4.16, 22.41], [-4.14, 6.25, 22.16], [-2.16, 6.32, 24.29], [-4.42, 4.23, 24.29], [-4.19, 8.37, 6.73], [-2.09, 10.46, 6.85], [-4.18, 8.37, 8.8], [-2.1, 8.36, 8.8], [-4.19, 10.46, 8.8], [-2.09, 10.45, 10.8], [-4.19, 8.37, 10.95], [-2.09, 10.45, 13.41], [-4.18, 8.36, 13.54], [-2.09, 10.45, 15.53], [-4.18, 10.45, 15.53], [-2.09, 8.36, 15.53], [-4.18, 8.36, 17.51], [-2.09, 10.45, 17.65], [-4.1, 8.41, 20.05], [-2.07, 10.43, 20.28], [-4.16, 8.36, 22.23], [-2.06, 8.35, 22.18], [-4.14, 10.45, 22.35], [-2.03, 10.43, 24.26], [-4.11, 8.22, 24.27], [4.17, 8.37, 6.73], [-6.27, 6.28, 6.85], [-0.0, 0.0, 8.8], [-6.28, 4.18, 8.8], [-0.01, 2.09, 8.8], [-6.28, 6.27, 10.8], [-0.01, 0.01, 10.95], [-6.27, 6.27, 13.41], [0.0, 0.0, 13.54], [-6.27, 6.27, 15.53], [0.0, 2.09, 15.53], [-6.27, 4.18, 15.53], [0.0, 0.0, 17.51], [-6.27, 6.27, 17.65], [4.12, 8.27, 20.05], [-6.24, 6.24, 20.27], [-8.34, 4.18, 22.26], [-6.26, 4.17, 22.06], [0.01, 2.09, 22.05], [-6.26, 6.28, 24.24], [-8.21, 4.47, 24.25], [-0.01, 4.19, 6.73], [2.09, 6.28, 6.85], [-0.0, 4.18, 8.8], [2.09, 4.18, 8.8], [-0.01, 6.27, 8.8], [2.09, 6.27, 10.8], [-0.01, 4.19, 10.95], [2.09, 6.27, 13.41], [0.0, 4.18, 13.54], [2.09, 6.27, 15.53], [-0.0, 6.27, 15.53], [2.09, 4.18, 15.53], [0.0, 4.18, 17.51], [2.09, 6.27, 17.65], [-0.07, 4.25, 20.04], [2.11, 6.3, 20.28], [0.02, 4.16, 22.21], [-6.23, 8.34, 22.07], [0.02, 6.26, 22.23], [2.01, 6.14, 24.33], [0.3, 4.09, 24.2], [-0.01, 8.37, 6.73], [-2.09, 2.09, 6.85], [-0.0, 8.37, 8.8], [2.09, 8.36, 8.8], [-0.01, 10.46, 8.8], [-2.09, 2.09, 10.8], [-0.01, 8.37, 10.95], [-2.09, 2.09, 13.41], [0.0, 8.36, 13.54], [-2.09, 2.09, 15.53], [0.0, 10.45, 15.53], [2.09, 8.36, 15.53], [0.0, 8.36, 17.51], [-2.09, 2.09, 17.65], [0.08, 8.37, 20.09], [-2.11, 2.07, 20.28], [0.02, 8.34, 22.3], [2.11, 8.35, 22.32], [0.02, 10.44, 22.28], [-1.97, 2.08, 24.34], [-0.12, 8.3, 24.34], [-6.81, 6.74, 44.47], [-5.69, 6.89, 44.14], [-4.44, 6.98, 43.76], [-3.94, 8.23, 42.86], [-2.54, 8.28, 42.01], [-4.86, 9.58, 42.59], [-1.41, 7.99, 41.68], [2.92, 6.19, 41.89], [-0.31, 7.78, 41.28], [2.36, 7.02, 41.23], [1.0, 7.38, 40.28], [-4.9, 6.66, 39.38], [-5.66, 3.94, 39.39], [-4.24, 7.39, 38.68], [-6.33, 3.21, 38.68], [-3.58, 8.14, 37.99], [-2.82, 10.86, 37.97], [-3.19, 9.48, 37.03], [-1.83, 9.1, 36.09], [-4.56, 9.86, 36.09], [-1.1, 8.43, 35.38], [3.09, 6.36, 35.39], [-0.38, 7.76, 34.67], [2.36, 7.01, 34.68], [0.99, 7.39, 33.74], [-4.9, 6.66, 32.79], [-5.66, 3.94, 32.79], [-4.24, 7.39, 32.09], [-6.33, 3.21, 32.08], [-3.58, 8.14, 31.39], [-2.82, 10.86, 31.37], [-3.34, 9.53, 30.53], [-2.16, 9.16, 29.35], [-4.8, 10.02, 29.77], [-1.59, 8.29, 28.76], [2.5, 6.27, 29.51], [-1.06, 7.43, 28.06], [1.38, 6.78, 29.33], [0.27, 6.44, 28.15], [-2.68, 11.31, 27.14], [-3.98, 11.27, 26.95], [3.23, 6.91, 26.77], [-0.54, 8.83, 44.47], [0.58, 8.98, 44.14], [1.83, 9.08, 43.76], [-1.85, 1.95, 42.86], [-0.45, 2.01, 42.01], [-2.77, 3.3, 42.59], [0.68, 1.72, 41.68], [-3.35, 4.1, 41.89], [-6.58, 5.69, 41.28], [-3.91, 4.93, 41.23], [-5.27, 5.29, 40.28], [1.37, 8.75, 39.38], [0.61, 6.03, 39.39], [-2.14, 1.12, 38.68], [-0.05, 5.3, 38.68], [-1.49, 1.86, 37.99], [-0.73, 4.58, 37.97], [-1.1, 3.21, 37.03], [0.26, 2.82, 36.09], [-2.47, 3.59, 36.09], [0.99, 2.16, 35.38], [-3.18, 4.26, 35.39], [-6.65, 5.67, 34.67], [-3.91, 4.92, 34.68], [-5.28, 5.3, 33.74], [1.37, 8.75, 32.79], [0.61, 6.03, 32.79], [-2.14, 1.12, 32.09], [-0.05, 5.3, 32.08], [-1.49, 1.86, 31.39], [-0.73, 4.58, 31.37], [-1.17, 3.23, 30.51], [0.08, 2.86, 29.4], [-2.55, 3.65, 29.59], [0.76, 2.16, 28.72], [-3.57, 3.87, 29.04], [-6.87, 5.7, 27.95], [-4.63, 4.15, 28.47], [-6.13, 4.21, 27.89], [0.34, 5.17, 27.12], [-0.74, 4.53, 26.79], [-1.69, 3.91, 26.5]], "relaxed_positions_A": [[-4.19, 4.19, 6.73], [-2.09, 6.28, 6.85], [-4.18, 4.18, 8.8], [-2.1, 4.18, 8.8], [-4.19, 6.27, 8.8], [-2.09, 6.27, 10.8], [-4.19, 4.19, 10.95], [-2.09, 6.27, 13.41], [-4.18, 4.18, 13.54], [-2.09, 6.27, 15.53], [-4.18, 6.27, 15.53], [-2.09, 4.18, 15.53], [-4.18, 4.18, 17.51], [-2.09, 6.27, 17.65], [-4.1, 4.19, 20.13], [-2.01, 6.38, 20.27], [-4.17, 4.2, 22.08], [-2.16, 4.22, 22.59], [-4.19, 6.24, 22.43], [-2.03, 6.48, 24.36], [-5.34, 4.08, 25.68], [-4.19, 8.37, 6.73], [-2.09, 10.46, 6.85], [-4.18, 8.37, 8.8], [-2.1, 8.36, 8.8], [-4.19, 10.46, 8.8], [-2.09, 10.45, 10.8], [-4.19, 8.37, 10.95], [-2.09, 10.45, 13.41], [-4.18, 8.36, 13.54], [-2.09, 10.45, 15.53], [-4.18, 10.45, 15.53], [-2.09, 8.36, 15.53], [-4.18, 8.36, 17.51], [-2.09, 10.45, 17.65], [-4.13, 8.31, 20.12], [-2.16, 10.4, 20.28], [-4.2, 8.37, 22.27], [-2.1, 8.39, 22.23], [-4.17, 10.47, 22.26], [-2.2, 10.38, 24.34], [-4.2, 8.44, 24.31], [4.17, 8.37, 6.73], [-6.27, 6.28, 6.85], [-0.0, 0.0, 8.8], [-6.28, 4.18, 8.8], [-0.01, 2.09, 8.8], [-6.28, 6.27, 10.8], [-0.01, 0.01, 10.95], [-6.27, 6.27, 13.41], [0.0, 0.0, 13.54], [-6.27, 6.27, 15.53], [0.0, 2.09, 15.53], [-6.27, 4.18, 15.53], [0.0, 0.0, 17.51], [-6.27, 6.27, 17.65], [4.23, 8.36, 20.12], [-6.35, 6.34, 20.27], [-8.36, 4.21, 22.31], [-6.21, 4.2, 22.37], [-0.03, 2.11, 22.11], [-6.28, 6.34, 24.37], [-8.43, 4.42, 24.31], [-0.01, 4.19, 6.73], [2.09, 6.28, 6.85], [-0.0, 4.18, 8.8], [2.09, 4.18, 8.8], [-0.01, 6.27, 8.8], [2.09, 6.27, 10.8], [-0.01, 4.19, 10.95], [2.09, 6.27, 13.41], [0.0, 4.18, 13.54], [2.09, 6.27, 15.53], [0.0, 6.27, 15.53], [2.09, 4.18, 15.53], [0.0, 4.18, 17.51], [2.09, 6.27, 17.65], [-0.15, 4.22, 20.12], [2.08, 6.32, 20.3], [-0.03, 4.2, 22.28], [-6.28, 8.4, 22.1], [-0.02, 6.3, 22.3], [2.05, 6.2, 24.31], [0.25, 3.97, 24.25], [-0.01, 8.37, 6.73], [-2.09, 2.09, 6.85], [-0.0, 8.37, 8.8], [2.09, 8.36, 8.8], [-0.01, 10.46, 8.8], [-2.09, 2.09, 10.8], [-0.01, 8.37, 10.95], [-2.09, 2.09, 13.41], [0.0, 8.36, 13.54], [-2.09, 2.09, 15.53], [0.0, 10.45, 15.53], [2.09, 8.36, 15.53], [0.0, 8.36, 17.51], [-2.09, 2.09, 17.65], [-0.02, 8.45, 20.15], [-2.04, 2.03, 20.26], [0.02, 8.43, 22.35], [2.09, 8.36, 22.24], [0.0, 10.54, 22.46], [-1.84, 2.15, 24.55], [-0.16, 8.35, 24.35], [-6.63, 6.0, 43.75], [-5.51, 6.15, 43.42], [-4.26, 6.24, 43.04], [-3.76, 7.48, 42.13], [-2.36, 7.54, 41.28], [-4.68, 8.83, 41.87], [-1.23, 7.25, 40.95], [3.1, 5.45, 41.17], [-0.13, 7.03, 40.56], [2.54, 6.27, 40.51], [1.18, 6.64, 39.56], [-4.72, 5.92, 38.66], [-5.48, 3.19, 38.66], [-4.05, 6.64, 37.96], [-6.14, 2.47, 37.95], [-3.4, 7.39, 37.27], [-2.63, 10.11, 37.25], [-3.01, 8.74, 36.31], [-1.65, 8.35, 35.36], [-4.38, 9.11, 35.37], [-0.92, 7.69, 34.66], [3.27, 5.61, 34.67], [-0.2, 7.02, 33.95], [2.54, 6.27, 33.96], [1.17, 6.64, 33.02], [-4.72, 5.92, 32.07], [-5.48, 3.19, 32.07], [-4.05, 6.64, 31.37], [-6.14, 2.47, 31.36], [-3.4, 7.39, 30.67], [-2.63, 10.11, 30.65], [-3.22, 8.8, 29.77], [-2.17, 8.53, 28.46], [-4.76, 9.14, 29.19], [-0.98, 8.43, 28.24], [2.63, 5.67, 29.25], [0.2, 8.37, 27.95], [1.63, 6.36, 29.24], [1.2, 7.0, 27.71], [-3.28, 11.57, 27.19], [-4.48, 11.65, 27.09], [2.66, 7.49, 26.93], [-0.36, 8.09, 43.75], [0.76, 8.24, 43.42], [2.01, 8.33, 43.04], [-1.67, 1.21, 42.13], [-0.27, 1.27, 41.28], [-2.59, 2.56, 41.87], [0.86, 0.98, 40.95], [-3.17, 3.36, 41.17], [-6.4, 4.94, 40.56], [-3.73, 4.18, 40.51], [-5.09, 4.55, 39.56], [1.56, 8.01, 38.66], [0.79, 5.28, 38.66], [-1.96, 0.37, 37.96], [0.13, 4.56, 37.95], [-1.31, 1.12, 37.27], [-0.54, 3.84, 37.25], [-0.92, 2.47, 36.31], [0.44, 2.08, 35.36], [-2.29, 2.84, 35.37], [1.17, 1.42, 34.66], [-3.0, 3.52, 34.67], [-6.47, 4.93, 33.95], [-3.73, 4.18, 33.96], [-5.1, 4.55, 33.02], [1.56, 8.01, 32.07], [0.79, 5.28, 32.07], [-1.96, 0.37, 31.37], [0.13, 4.56, 31.36], [-1.31, 1.12, 30.67], [-0.54, 3.84, 30.65], [-1.26, 2.58, 29.79], [-0.28, 2.27, 28.42], [-2.81, 3.04, 29.32], [0.79, 1.92, 28.0], [-3.86, 3.32, 28.8], [-6.52, 5.77, 27.48], [-4.96, 3.58, 28.36], [-5.98, 4.15, 27.12], [0.51, 5.84, 26.71], [-0.58, 5.19, 26.69], [-1.6, 4.61, 26.52]], "largest_force_eV_per_A": 0.058}, "notes_on_the_results": {"warnings": ["SiC₂N₄'s bare levels, and so the dipole, are those of its partly filled plane, and may be far from a real surface's. So may the line-up, where the crystals hardly bond.", "The joined cell has rearranged, moving an atom of O in Ba₂ZrO₄ by 1.8 Å and an atom of N in SiC₂N₄ by 4.5 Å, and another search could end elsewhere.", "The crystals have begun to react or mix, and the values include that. These atoms have lost at least half of their shortest bonds to their own crystal, and are bonded to the other: 1 O of Ba₂ZrO₄ (from Zr to Si).", "Alone, the slab of SiC₂N₄ has rearranged, moving an atom of N by 3.6 Å. Its bare levels are that slab's, and the work is measured against it.", "The joined cell is the search's own, and wasn't started again from the lower bare film, so it may not be the lowest. A lower one would have a higher work, and could have another line-up and dipole.", "The comparison with measurements had each search's own bare slabs and joined cell, so it doesn't test a work that is found this way."]}, "run_times": ["structure search with the learned potential PET-MAD and D3 (189 atoms): 799 s on 16 vCPUs (AMD EPYC).", "r²SCAN+rVV10 potentials and edges of a bulk crystal in our DFT code, 2 runs (7 to 14 atoms): 5 to 8 s each on 16 vCPUs (AMD EPYC).", "HSE06 band edges of a bulk crystal in our DFT code, 2 runs (7 to 14 atoms): 7 to 9 s each on 16 vCPUs (AMD EPYC).", "r²SCAN+rVV10 relaxation of a slab in our DFT code, 3 runs (84 to 189 atoms): 44 to 834 s each on 16 vCPUs (AMD EPYC).", "r²SCAN+rVV10 single point of a slab in our DFT code, 3 runs (84 to 189 atoms): 23 to 104 s each on 16 vCPUs (AMD EPYC, Intel Xeon).", "r²SCAN+rVV10 relaxation of the film that starts from the table's slab in our DFT code (84 atoms): 94 s on 16 vCPUs (Intel Xeon).", "r²SCAN+rVV10 single point of the film that starts from the table's slab in our DFT code (84 atoms): 52 s on 16 vCPUs (Intel Xeon).", "HSE06 band edges of Ba₂ZrO₄, at listed points and over the zone, in our DFT code (7 atoms): 14 s on 16 vCPUs (AMD EPYC).", "HSE06 band edges of SiC₂N₄, at listed points and over the zone, in our DFT code (14 atoms): 13 s on 16 vCPUs (AMD EPYC)."]}